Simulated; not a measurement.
{"series": "Adsorption of the compounds MMe3 on GaN(0001), with OH on three in four of the top Ga atoms and H₂O on the rest", "what_changes": "the central atom M", "about": "These values are gathered from the members' own records, and the series may have further members that aren't given here. A pair of members is compared in the methods that have both. The methods disagree on it if two put it in opposite orders, each by more than any stated margin, and it's otherwise too close to tell if one is within that margin. Signs are counted likewise. A percentage is null where the mean size is within the margin. Agreement between methods doesn't show that they're right.", "quantities": [{"quantity": "adsorption energy, in eV", "methods_and_checks": ["Plane-wave PAW DFT, with one adsorbate in a periodic slab's cell. A learned potential proposed the poses, r²SCAN+rVV10 relaxed the best, and the other functionals took its lowest structure, which they relaxed again on metals and left as it was elsewhere, so another form may be lower in them. Each value is for the lowest structure found in which the adsorbate stays whole, counted from the clean slab and the free adsorbate, and is negative for binding. A member that reacted in every start, or in effect in its lowest structure, is missing. Reactions weren't searched for and no barrier was calculated, so a member with no remark on a lower product may be only metastable too. Members can also differ in their cell, as each one's coverage shows, and unlike surfaces in their slab's thickness and in how fully they're ended."], "members": [{"member": "AlMe3", "note": "1.0 per nm²; Al bonded to the surface's O at 1.91 Å; counted from a metastable form of the clean slab; counted from the monomer, though its vapour can be largely dimers; the search also met a lower product of a reaction, at -1.40 eV in r²SCAN+rVV10; that product may have a partly filled band, so its energy may depend more than usual on the coverage; its class is unchecked against measurements; its own record has a doubt", "r²SCAN+rVV10": -1.35, "rev-vdW-DF2": -1.08, "RPBE-D3": -0.96, "HSE06-D3": -1.37, "ωB97M-V": -1.27}, {"member": "GaMe3", "note": "1.0 per nm²; Ga bonded to the surface's O at 2.18 Å, with 1 O–H bond of the slab opened; counted from a metastable form of the clean slab; its class is unchecked against measurements", "r²SCAN+rVV10": -0.87, "rev-vdW-DF2": -0.66, "RPBE-D3": -0.62, "HSE06-D3": -0.87, "ωB97M-V": -0.83}, {"member": "InMe3", "note": "1.0 per nm²; In bonded to the surface's O at 2.38 Å, with 1 O–H bond of the slab opened; counted from a metastable form of the clean slab; its class is unchecked against measurements", "r²SCAN+rVV10": -0.95, "rev-vdW-DF2": -0.72, "RPBE-D3": -0.7, "HSE06-D3": -0.96, "ωB97M-V": -0.92}], "agreement": {"margin": 0.05, "all methods": {"on_each_member's_sign": {"agree": 3, "disagree": 0}, "on_each_pair's_order": {"agree": 3, "disagree": 0}}, "rev-vdW-DF2 against r²SCAN+rVV10": {"on_each_member's_sign": {"agree": 3, "disagree": 0}, "on_each_pair's_order": {"agree": 3, "disagree": 0}, "mean_difference": 0.237, "mean_absolute_difference_as_percent_of_the_mean_size": 22.4, "mean_absolute_difference_in_changes_between_members_as_percent_of_their_mean_size": 12.5}, "RPBE-D3 against r²SCAN+rVV10": {"on_each_member's_sign": {"agree": 3, "disagree": 0}, "on_each_pair's_order": {"agree": 3, "disagree": 0}, "mean_difference": 0.297, "mean_absolute_difference_as_percent_of_the_mean_size": 28.1, "mean_absolute_difference_in_changes_between_members_as_percent_of_their_mean_size": 29.2}, "HSE06-D3 against r²SCAN+rVV10": {"on_each_member's_sign": {"agree": 3, "disagree": 0}, "on_each_pair's_order": {"agree": 3, "disagree": 0}, "mean_difference": -0.01, "mean_absolute_difference_as_percent_of_the_mean_size": 0.9, "mean_absolute_difference_in_changes_between_members_as_percent_of_their_mean_size": 4.2}, "ωB97M-V against r²SCAN+rVV10": {"on_each_member's_sign": {"agree": 3, "disagree": 0}, "on_each_pair's_order": {"agree": 3, "disagree": 0}, "mean_difference": 0.05, "mean_absolute_difference_as_percent_of_the_mean_size": 4.7, "mean_absolute_difference_in_changes_between_members_as_percent_of_their_mean_size": 10.4}}}]}